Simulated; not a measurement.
{"series": "Ordered monolayers: R = pentafluorophenyl; bare α-Al₂O₃(0001); 3.41 molecules per nm²", "what_changes": "the head", "about": "These values are gathered from the members' own records, and the series may have further members that aren't given here. A pair of members is compared in the methods that have both. The methods disagree on it if two put it in opposite orders, each by more than any stated margin, and it's otherwise too close to tell if one is within that margin. Signs are counted likewise. A percentage is null where the mean size is within the margin. Agreement between methods doesn't show that they're right.", "quantities": [{"quantity": "the energy of the equation, per molecule, in eV", "methods_and_checks": ["Plane-wave PAW DFT in VASP 6.6.1, at 0 K with no vibrations. rev-vdW-DF2 relaxed the structures, and r²SCAN+rVV10, optB88-vdW and BEEF-vdW are single points on those. These calculations missed our marks against measured monolayers, as their changes of work function are off by 69 to 87%, mostly too negative, and their energies are unchecked. A second, harder search of 55 random layers found a packing over 0.1 eV lower for 3 of them, by up to 0.3 eV (16%). It moved their changes of work function, which depend strongly on the packing, by about 0.14 eV (12%) on average, and by up to 1.6 eV."], "members": [{"member": "R–COOH → RCOO* + H*", "rev-vdW-DF2": -2.74, "r²SCAN+rVV10": -2.93, "optB88-vdW": -3.08, "BEEF-vdW": -2.58}, {"member": "R–PO(OH)₂ → RPO₃H* + H*", "note": "Protons moved as it relaxed. In each cell the molecules have given 3 to the face, where by the equation they give 2. The values are of the relaxed structure. One of the face's Al has moved by 1.9 Å under the layer, and the values include that change of the face.", "rev-vdW-DF2": -4.04, "r²SCAN+rVV10": -4.31, "optB88-vdW": -4.38, "BEEF-vdW": -3.75}, {"member": "R–SH → RS* + H*", "rev-vdW-DF2": -1.84, "r²SCAN+rVV10": -2.07, "optB88-vdW": -2.12, "BEEF-vdW": -1.58}], "agreement": {"margin": 0.1, "all methods": {"on_each_member's_sign": {"agree": 3, "disagree": 0}, "on_each_pair's_order": {"agree": 3, "disagree": 0}}, "r²SCAN+rVV10 against rev-vdW-DF2": {"on_each_member's_sign": {"agree": 3, "disagree": 0}, "on_each_pair's_order": {"agree": 3, "disagree": 0}, "mean_difference": -0.23, "mean_absolute_difference_as_percent_of_the_mean_size": 8.0, "mean_absolute_difference_in_changes_between_members_as_percent_of_their_mean_size": 3.6}, "optB88-vdW against rev-vdW-DF2": {"on_each_member's_sign": {"agree": 3, "disagree": 0}, "on_each_pair's_order": {"agree": 3, "disagree": 0}, "mean_difference": -0.32, "mean_absolute_difference_as_percent_of_the_mean_size": 11.1, "mean_absolute_difference_in_changes_between_members_as_percent_of_their_mean_size": 2.7}, "BEEF-vdW against rev-vdW-DF2": {"on_each_member's_sign": {"agree": 3, "disagree": 0}, "on_each_pair's_order": {"agree": 3, "disagree": 0}, "mean_difference": 0.237, "mean_absolute_difference_as_percent_of_the_mean_size": 8.2, "mean_absolute_difference_in_changes_between_members_as_percent_of_their_mean_size": 5.9}}}, {"quantity": "the change of work function, in eV", "methods_and_checks": ["Plane-wave PAW DFT in VASP 6.6.1, at 0 K with no vibrations. rev-vdW-DF2 relaxed the structures, and r²SCAN+rVV10, optB88-vdW and BEEF-vdW are single points on those. These calculations missed our marks against measured monolayers, as their changes of work function are off by 69 to 87%, mostly too negative, and their energies are unchecked. A second, harder search of 55 random layers found a packing over 0.1 eV lower for 3 of them, by up to 0.3 eV (16%). It moved their changes of work function, which depend strongly on the packing, by about 0.14 eV (12%) on average, and by up to 1.6 eV."], "members": [{"member": "R–COOH → RCOO* + H*", "rev-vdW-DF2": 0.07, "r²SCAN+rVV10": 0.08, "optB88-vdW": 0.08, "BEEF-vdW": 0.16}, {"member": "R–PO(OH)₂ → RPO₃H* + H*", "note": "Protons moved as it relaxed. In each cell the molecules have given 3 to the face, where by the equation they give 2. The values are of the relaxed structure. One of the face's Al has moved by 1.9 Å under the layer, and the values include that change of the face.", "rev-vdW-DF2": 1.3, "r²SCAN+rVV10": 1.37, "optB88-vdW": 1.32, "BEEF-vdW": 1.43}, {"member": "R–SH → RS* + H*", "rev-vdW-DF2": 1.58, "r²SCAN+rVV10": 1.65, "optB88-vdW": 1.6, "BEEF-vdW": 1.68}], "agreement": {"margin": 0.3, "all methods": {"on_each_member's_sign": {"agree": 2, "disagree": 0, "too_close_to_tell": 1}, "on_each_pair's_order": {"agree": 2, "disagree": 0, "too_close_to_tell": 1}}, "r²SCAN+rVV10 against rev-vdW-DF2": {"on_each_member's_sign": {"agree": 2, "disagree": 0, "too_close_to_tell": 1}, "on_each_pair's_order": {"agree": 2, "disagree": 0, "too_close_to_tell": 1}, "mean_difference": 0.05, "mean_absolute_difference_as_percent_of_the_mean_size": 5.1, "mean_absolute_difference_in_changes_between_members_as_percent_of_their_mean_size": 4.0}, "optB88-vdW against rev-vdW-DF2": {"on_each_member's_sign": {"agree": 2, "disagree": 0, "too_close_to_tell": 1}, "on_each_pair's_order": {"agree": 2, "disagree": 0, "too_close_to_tell": 1}, "mean_difference": 0.0167, "mean_absolute_difference_as_percent_of_the_mean_size": 1.7, "mean_absolute_difference_in_changes_between_members_as_percent_of_their_mean_size": 0.7}, "BEEF-vdW against rev-vdW-DF2": {"on_each_member's_sign": {"agree": 2, "disagree": 0, "too_close_to_tell": 1}, "on_each_pair's_order": {"agree": 2, "disagree": 0, "too_close_to_tell": 1}, "mean_difference": 0.107, "mean_absolute_difference_as_percent_of_the_mean_size": 10.8, "mean_absolute_difference_in_changes_between_members_as_percent_of_their_mean_size": 2.6}}}]}